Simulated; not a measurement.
{"series": "Ordered monolayers: R = pentafluorophenyl; hydroxylated α-Al₂O₃(0001), with 15.3 bridging OH per nm²; 2.56 molecules per nm²", "what_changes": "the head", "about": "These values are gathered from the members' own records, and the series may have further members that aren't given here. A pair of members is compared in the methods that have both. The methods disagree on it if two put it in opposite orders, each by more than any stated margin, and it's otherwise too close to tell if one is within that margin. Signs are counted likewise. A percentage is null where the mean size is within the margin. Agreement between methods doesn't show that they're right.", "quantities": [{"quantity": "the energy of the equation, per molecule, in eV", "methods_and_checks": ["Plane-wave PAW DFT in VASP 6.6.1, at 0 K with no vibrations. rev-vdW-DF2 relaxed the structures, and r²SCAN+rVV10, optB88-vdW and BEEF-vdW are single points on those. These calculations missed our marks against measured monolayers, as their changes of work function are off by 69 to 87%, mostly too negative, and their energies are unchecked. A second, harder search of 55 random layers found a packing over 0.1 eV lower for 3 of them, by up to 0.3 eV (16%). It moved their changes of work function, which depend strongly on the packing, by about 0.14 eV (12%) on average, and by up to 1.6 eV."], "members": [{"member": "O–H* + R–Si(OH)₃ → O–Si(OH)₂R* + H₂O", "rev-vdW-DF2": -0.58, "r²SCAN+rVV10": -0.66, "optB88-vdW": -0.85, "BEEF-vdW": -0.1}, {"member": "O–H* + R–SiMe₂(NMe₂) → O–SiMe₂R* + HNMe₂", "note": "This layer is overcrowded: in rev-vdW-DF2 that of 2.04 per nm², at -0.50 eV a molecule, is lower even per area.", "rev-vdW-DF2": -0.2, "r²SCAN+rVV10": -0.34, "optB88-vdW": -0.5, "BEEF-vdW": 0.13}], "agreement": {"margin": 0.1, "all methods": {"on_each_member's_sign": {"agree": 0, "disagree": 1, "too_close_to_tell": 1}, "on_each_pair's_order": {"agree": 1, "disagree": 0}}, "r²SCAN+rVV10 against rev-vdW-DF2": {"on_each_member's_sign": {"agree": 2, "disagree": 0}, "on_each_pair's_order": {"agree": 1, "disagree": 0}, "mean_difference": -0.11, "mean_absolute_difference_as_percent_of_the_mean_size": 28.2, "mean_absolute_difference_in_changes_between_members_as_percent_of_their_mean_size": 15.8}, "optB88-vdW against rev-vdW-DF2": {"on_each_member's_sign": {"agree": 2, "disagree": 0}, "on_each_pair's_order": {"agree": 1, "disagree": 0}, "mean_difference": -0.285, "mean_absolute_difference_as_percent_of_the_mean_size": 73.1, "mean_absolute_difference_in_changes_between_members_as_percent_of_their_mean_size": 7.9}, "BEEF-vdW against rev-vdW-DF2": {"on_each_member's_sign": {"agree": 0, "disagree": 1, "too_close_to_tell": 1}, "on_each_pair's_order": {"agree": 1, "disagree": 0}, "mean_difference": 0.405, "mean_absolute_difference_as_percent_of_the_mean_size": 103.8, "mean_absolute_difference_in_changes_between_members_as_percent_of_their_mean_size": 39.5}}}, {"quantity": "the change of work function, in eV", "methods_and_checks": ["Plane-wave PAW DFT in VASP 6.6.1, at 0 K with no vibrations. rev-vdW-DF2 relaxed the structures, and r²SCAN+rVV10, optB88-vdW and BEEF-vdW are single points on those. These calculations missed our marks against measured monolayers, as their changes of work function are off by 69 to 87%, mostly too negative, and their energies are unchecked. A second, harder search of 55 random layers found a packing over 0.1 eV lower for 3 of them, by up to 0.3 eV (16%). It moved their changes of work function, which depend strongly on the packing, by about 0.14 eV (12%) on average, and by up to 1.6 eV."], "members": [{"member": "O–H* + R–Si(OH)₃ → O–Si(OH)₂R* + H₂O", "rev-vdW-DF2": 2.11, "r²SCAN+rVV10": 2.16, "optB88-vdW": 2.13, "BEEF-vdW": 2.16}, {"member": "O–H* + R–SiMe₂(NMe₂) → O–SiMe₂R* + HNMe₂", "note": "This layer is overcrowded: in rev-vdW-DF2 that of 2.04 per nm², at -0.50 eV a molecule, is lower even per area.", "rev-vdW-DF2": 1.49, "r²SCAN+rVV10": 1.52, "optB88-vdW": 1.51, "BEEF-vdW": 1.55}], "agreement": {"margin": 0.3, "all methods": {"on_each_member's_sign": {"agree": 2, "disagree": 0}, "on_each_pair's_order": {"agree": 1, "disagree": 0}}, "r²SCAN+rVV10 against rev-vdW-DF2": {"on_each_member's_sign": {"agree": 2, "disagree": 0}, "on_each_pair's_order": {"agree": 1, "disagree": 0}, "mean_difference": 0.04, "mean_absolute_difference_as_percent_of_the_mean_size": 2.2, "mean_absolute_difference_in_changes_between_members_as_percent_of_their_mean_size": 3.2}, "optB88-vdW against rev-vdW-DF2": {"on_each_member's_sign": {"agree": 2, "disagree": 0}, "on_each_pair's_order": {"agree": 1, "disagree": 0}, "mean_difference": 0.02, "mean_absolute_difference_as_percent_of_the_mean_size": 1.1, "mean_absolute_difference_in_changes_between_members_as_percent_of_their_mean_size": 0.0}, "BEEF-vdW against rev-vdW-DF2": {"on_each_member's_sign": {"agree": 2, "disagree": 0}, "on_each_pair's_order": {"agree": 1, "disagree": 0}, "mean_difference": 0.055, "mean_absolute_difference_as_percent_of_the_mean_size": 3.1, "mean_absolute_difference_in_changes_between_members_as_percent_of_their_mean_size": 1.6}}}]}